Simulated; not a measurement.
{"material": "Pm-3m ThTe(100) on R-3m KNdS₂(10-14)", "family": "metals on semiconductors and insulators", "design": {"substrate": "KNdS2", "film": "ThTe", "fit": 1}, "method": "One abrupt interface between two stoichiometric slabs in vacuum, at 0 K, with the film strained to the substrate. Indices are on the axes of each space group's standard setting. Each crystal was relaxed beforehand in r²SCAN+rVV10 in VASP. The learned potential PET-MAD ranked its faces and endings, and with D3 chose the arrangement, and but for magnetic metals and some other magnets set the film's thinning and inner displacements and each slab's far face, which DFT holds as they are. r²SCAN+rVV10 in our DFT code (PAW, 480 eV, dipole correction) relaxed up to 6 Å on each side of the interface, and the same atoms of each slab alone, for up to three pairs of endings. The values are those of the pair with the highest work of separation less the cost of its two cuts, which is the potential's less what the bare slabs gain in DFT. Band edges are those of the unstrained bulk crystals in HSE06, plus any spin–orbit shift from r²SCAN in VASP, lined up by the atoms' potentials in each slab's middle, and followed to the interface along any field there.", "check_against_measurements": {"summary": "The barriers were compared with published measurements on 249 pairs, whatever face was measured and with a pair's two barriers related by its measured gap, and were 0.45 eV off for electrons and 0.53 for holes (root mean square), with the largest misses on wide gaps. Their differences between two substrates under one metal beat predicting none, though for electrons only narrowly without the gaps of over 5 eV, but those between two metals on one substrate didn't: they were 0.44 eV off against 0.38, though 70% of those measured at 0.2 eV or more had the right sign. The works were compared with those of 62 pairs, mostly from liquid drops on ceramics or glass and then raised by 28% (the median by which the solid metals' calculated surface energies exceed their liquids' measured surface tensions), and were 0.76 J/m² too high on average, most of all on nitrides, SiC and diamond, and their differences were worse than predicting none (1.04 against 0.54 J/m²). The dipole is unchecked. Where two metals' barriers were calculated to differ by 0.65 eV or more, the measured difference was typically a third of that, so a ranking of metals is the calculation's, and may not hold in real contacts. The 25 electron barriers that were calculated at 0.6 eV or less, with 1.5 eV or more for holes, were 0.5 eV too low on average. About a fifth of the library was added after this comparison: most of its magnets, ordered alloys and semimetals, every crystal of over 24 atoms, and those with Pr, Nd or a noble gas. Eleven electron barriers with those metals, seven of them Cr's, were then 0.77 eV off, or 0.43 without Cr on BN, which was 2.2 eV too low. Three more were stopped unfinished.", "properties": {"electron barrier": {"bar": "missed, with an error in a change of substrate of 0.63 eV, against a bar of 0.40 and 1.31 for predicting no change", "least_change_taken_as_resolved": "0.65 eV"}, "hole barrier": {"bar": "missed, with an error in a change of substrate of 0.80 eV, against a bar of 0.40 and 1.71 for predicting no change", "least_change_taken_as_resolved": "0.8 eV"}}, "failed": {"a barrier's change between two metals on one substrate": "an error of 0.44 eV, against a bar of 0.40 and 0.38 for predicting no change", "work of separation": "an error in a change of 1.04 J/m², against a bar of 0.45 and 0.54 for predicting no change"}}, "known_limit": "Against measurements of liquid metals on crystals with a gap, this method's works of separation did worse than predicting no change. They are those of ideal, clean faces, and can be many times the measured ones, above all on diamond, SiC and nitrides.", "warnings": ["The 4f electrons of Nd are held in the core, as for a trivalent atom, by pslibrary's PAW files with an added f projector that was set by agreement with VASP.", "In real KNdS₂, 4f levels can lie inside this gap, which may then be narrower, and neither code has them.", "Nothing tests how far the two crystals would react in time, or whether this interface could be grown. Other faces, endings or oxygen contents can give very different values."], "substrate": {"formula": "KNdS2", "space_group": "R-3m", "lattice_lengths_A": [4.172, 4.172, 21.868], "face": "(10-14)", "cells_in_the_ending": 1, "outer_planes_before_relaxing": "KNdS, S at 0.3 Å", "on_the_relaxed_bare_face": "each element's outermost atom lies at a depth of 0.0 Å for K, 0.0 Å for S and 0.3 Å for Nd", "hse06_gap_eV": 3.07, "r2scan_rvv10_gap_without_spin_orbit_coupling_eV": 2.53, "spin_orbit_coupling_included": true, "bare_ionisation_energy_eV": 5.38, "bare_electron_affinity_eV": 2.31}, "film": {"formula": "ThTe", "space_group": "Pm-3m", "lattice_lengths_A": [3.852, 3.852, 3.852], "face": "(100)", "cells_in_the_ending": 1, "outer_planes_before_relaxing": "Th, Te at 1.9 Å", "on_the_relaxed_bare_face": "each element's outermost atom lies at a depth of 0.0 Å for Th and 1.8 Å for Te", "note": "The lattice lengths are the unstrained crystal's, and the bare levels the strained film's.", "bare_work_function_eV": 3.97}, "fit": "5 cells of ThTe(100) on 2 of KNdS₂(10-14), with [02-1] along [1-210], in 72.9 Å² and 78 atoms; the film is strained by +1.4% and −3.1% in the plane and +1.1% along its normal", "values": {"electron_barrier_eV": 0.23, "hole_barrier_eV": 2.84, "work_of_separation_J_per_m2": 1.15, "shortest_distance_across_A": 2.86, "interface_dipole_eV": 1.42}, "standard_errors": {}, "definitions": {"electron_barrier_eV": "The substrate's conduction edge less the Fermi level.", "hole_barrier_eV": "The Fermi level less the substrate's valence edge.", "work_of_separation_J_per_m2": "The energy to part the interface into two relaxed slabs, with the film still strained.", "shortest_distance_across_A": "The shortest distance between an atom of the substrate and one of the film.", "interface_dipole_eV": "How far joining raises the film's levels against the substrate's, from where a common vacuum level puts them."}, "search": ["the learned potential PET-MAD, with D3's dispersion, relaxed 32 placings of 2 pairs of endings, and has a work of separation of 1.09 J/m² for this one", "KNdS₂ ends, before relaxing and in one cell of its face, in KNdS, S at 0.3 Å", "ThTe ends, before relaxing and in one cell of its face, in Th, Te at 1.9 Å", "the potential has no spin, and was given La in place of Nd"], "other_endings": ["in the same DFT with ThTe ending in Te, Th at 1.9 Å, which ranks 0.82 J/m² behind: electron barrier 2.41 eV, hole barrier 0.67 eV, dipole +0.23 eV and work of separation 0.34 J/m², with a bare work function of 4.95 eV for ThTe and Te–Nd nearest across (its joined cell's furthest atom, of K, moved 0.22 Å)"], "bonding": "shortest distance across 2.86 Å (Th–S, the film's atom first); contacts within 1.17 times their covalent radii and 0.7 Å of both atoms' shortest: Th–S 12.3 per nm² at 2.86–3.56 Å, Th–Nd 2.7 per nm² at 3.31–3.37 Å, Th–K 2.7 per nm² at 3.47–3.49 Å", "structure": {"cell_A": [[8.344, 0.0, 0.0], [0.0, 8.737, 0.0], [0.0, 0.0, 40.96]], "symbols": "S K Nd S S K Nd S S K Nd S S K Nd S S K Nd S S K Nd S S K Nd S S K Nd S S K Nd S S K Nd S S K Nd S S K Nd S Te Th Te Th Te Th Te Th Te Th Te Th Te Th Te Th Te Th Te Th Te Th Te Th Te Th Te Th Te Th", "substrate_atoms": 48, "positions_from_the_learned_potential_A": [[0.0, 1.05, 6.58], [2.09, 7.38, 6.63], [2.09, 2.89, 6.83], [0.0, 4.92, 6.87], [2.09, 3.07, 9.64], [8.34, 0.68, 9.76], [8.34, 5.09, 9.74], [2.08, 7.04, 9.9], [0.0, 5.18, 12.68], [2.09, 2.76, 12.84], [2.09, 7.13, 12.84], [0.0, 0.34, 12.99], [2.09, 7.17, 15.69], [0.0, 4.75, 15.85], [0.0, 0.38, 15.85], [2.09, 2.33, 16.01], [8.32, 0.46, 18.79], [2.09, 6.78, 18.89], [2.09, 2.46, 18.9], [8.32, 4.43, 19.11], [2.09, 2.36, 21.85], [0.13, 8.67, 21.71], [8.31, 4.35, 22.01], [2.11, 6.48, 22.54], [4.17, 1.05, 6.58], [6.26, 7.38, 6.63], [6.26, 2.89, 6.83], [4.17, 4.92, 6.87], [6.26, 3.07, 9.64], [4.17, 0.68, 9.76], [4.17, 5.09, 9.74], [6.25, 7.04, 9.9], [4.17, 5.18, 12.68], [6.26, 2.76, 12.84], [6.26, 7.13, 12.84], [4.17, 0.34, 12.99], [6.26, 7.17, 15.69], [4.17, 4.75, 15.85], [4.17, 0.38, 15.85], [6.26, 2.33, 16.01], [4.19, 0.46, 18.79], [6.25, 6.78, 18.79], [6.26, 2.44, 18.89], [4.2, 4.42, 19.11], [6.26, 2.33, 22.39], [4.23, 0.1, 21.74], [4.11, 4.46, 22.0], [6.31, 6.41, 23.1], [2.98, 4.83, 34.38], [3.82, 7.45, 32.64], [2.99, 4.84, 30.58], [3.8, 7.47, 28.66], [2.99, 4.79, 26.74], [3.88, 7.2, 24.87], [4.65, 1.34, 34.38], [5.49, 3.96, 32.64], [4.66, 1.35, 30.58], [5.5, 3.96, 28.69], [4.6, 1.35, 26.66], [5.66, 3.98, 24.92], [7.99, 3.09, 34.38], [0.48, 5.7, 32.64], [8.0, 3.09, 30.58], [0.49, 5.73, 28.68], [8.04, 3.06, 26.76], [0.47, 5.81, 24.94], [1.31, 8.33, 34.38], [2.15, 2.21, 32.64], [1.32, 8.34, 30.58], [2.16, 2.22, 28.67], [1.33, 8.42, 26.61], [2.12, 2.32, 24.75], [6.32, 6.58, 34.38], [7.16, 0.46, 32.64], [6.33, 6.59, 30.58], [7.15, 0.48, 28.65], [6.33, 6.63, 26.8], [7.0, 0.52, 24.86]], "relaxed_positions_A": [[0.0, 1.05, 6.58], [2.09, 7.38, 6.63], [2.09, 2.89, 6.83], [0.0, 4.92, 6.87], [2.09, 3.07, 9.64], [8.34, 0.68, 9.76], [8.34, 5.09, 9.74], [2.08, 7.04, 9.9], [0.0, 5.18, 12.68], [2.09, 2.76, 12.84], [2.09, 7.13, 12.84], [0.0, 0.34, 12.99], [2.09, 7.17, 15.69], [0.0, 4.75, 15.85], [0.0, 0.38, 15.85], [2.09, 2.33, 16.01], [8.32, 0.43, 18.71], [2.08, 6.74, 18.86], [2.08, 2.42, 18.88], [8.34, 4.34, 19.06], [2.06, 2.32, 21.76], [0.11, 8.65, 21.64], [8.29, 4.25, 21.91], [2.1, 6.41, 22.44], [4.17, 1.05, 6.58], [6.26, 7.38, 6.63], [6.26, 2.89, 6.83], [4.17, 4.92, 6.87], [6.26, 3.07, 9.64], [4.17, 0.68, 9.76], [4.17, 5.09, 9.74], [6.25, 7.04, 9.9], [4.17, 5.18, 12.68], [6.26, 2.76, 12.84], [6.26, 7.13, 12.84], [4.17, 0.34, 12.99], [6.26, 7.17, 15.69], [4.17, 4.75, 15.85], [4.17, 0.38, 15.85], [6.26, 2.33, 16.01], [4.18, 0.43, 18.7], [6.26, 6.74, 18.8], [6.25, 2.4, 18.87], [4.19, 4.36, 19.04], [6.19, 2.34, 22.2], [4.2, 0.07, 21.64], [4.02, 4.39, 21.88], [6.31, 6.27, 22.96], [3.01, 4.82, 34.29], [3.84, 7.44, 32.55], [3.02, 4.83, 30.49], [3.84, 7.46, 28.56], [3.0, 4.79, 26.67], [3.87, 7.21, 24.72], [4.68, 1.33, 34.29], [5.51, 3.95, 32.55], [4.68, 1.34, 30.49], [5.52, 3.95, 28.59], [4.65, 1.35, 26.62], [5.6, 3.95, 24.83], [8.01, 3.08, 34.29], [0.51, 5.69, 32.55], [8.02, 3.08, 30.49], [0.52, 5.72, 28.58], [8.07, 3.06, 26.67], [0.5, 5.71, 24.83], [1.34, 8.32, 34.29], [2.17, 2.2, 32.55], [1.35, 8.33, 30.49], [2.19, 2.2, 28.58], [1.35, 8.36, 26.54], [2.13, 2.29, 24.62], [6.35, 6.57, 34.29], [7.18, 0.45, 32.55], [6.35, 6.58, 30.49], [7.19, 0.47, 28.54], [6.34, 6.59, 26.69], [7.04, 0.53, 24.74]], "largest_force_eV_per_A": 0.065}, "run_times": ["structure search with the learned potential PET-MAD and D3 (78 atoms): 91 s on 16 vCPUs (Intel Xeon).", "r²SCAN+rVV10 potentials and edges of a bulk crystal in our DFT code (4 atoms): 8 s on 16 vCPUs (Intel Xeon).", "HSE06 band edges of a bulk crystal in our DFT code (4 atoms): 13 s on 16 vCPUs (AMD EPYC).", "r²SCAN+rVV10 relaxation of a slab in our DFT code, 5 runs (30 to 78 atoms): 29 to 208 s each on 16 vCPUs (AMD EPYC, Intel Xeon).", "r²SCAN+rVV10 single point of a slab in our DFT code, 5 runs (30 to 78 atoms): 27 to 605 s each on 16 vCPUs (AMD EPYC)."]}